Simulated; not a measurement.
{"material": "P6₃/mmc BN(0001) on P6₃/mmc MoSe₂(0001)", "family": "junctions of semiconductors and insulators", "design": {"substrate": "MoSe2", "film": "BN", "fit": 1}, "method": "One abrupt interface between two stoichiometric slabs in vacuum, at 0 K, with the film strained to the substrate. Indices are on the axes of each space group's standard setting. Each crystal was relaxed beforehand in r²SCAN+rVV10 in VASP. The learned potential PET-MAD ranked its faces and endings, and with D3 chose the arrangement, and but for magnetic metals and some other magnets set the film's thinning and inner displacements and each slab's far face, which DFT holds as they are. r²SCAN+rVV10 in our DFT code (PAW, 480 eV, dipole correction) relaxed up to 6 Å on each side of the interface, and the same atoms of each slab alone, for up to three pairs of endings. The values are those of the pair with the highest work of separation less the cost of its two cuts, which is the potential's less what the bare slabs gain in DFT. Band edges are those of the unstrained bulk crystals in HSE06, plus any spin–orbit shift from r²SCAN in VASP, lined up by the atoms' potentials in each slab's middle, and followed to the interface along any field there.", "check_against_measurements": {"summary": "The valence offsets were compared with published measurements on 103 pairs, whatever face was measured, and the conduction offsets on 40, many of them derived from measured gaps. They were 0.91 and 0.93 eV off (root mean square). Half of the valence offsets were within 0.38 eV, but 19 missed by over 1 eV, and the worst by 3.9 eV. Sorted afterwards, those with a face that is said to be made neutral by a partly filled plane, or with a warning of a field, did no better than predicting no change, and those with a gap of over 6 eV were about 1.2 eV off. The work and the dipole are unchecked. About a fifth of the library was added after this comparison: most of its magnets, ordered alloys and semimetals, every crystal of over 24 atoms, and those with Pr, Nd or a noble gas.", "properties": {"valence offset": {"bar": "missed, with a mean error in a change of 0.92 eV, against a bar of 0.35 and 1.76 for predicting no change", "least_change_taken_as_resolved": "0.95 eV"}, "conduction offset": {"bar": "missed, with a mean error in a change of 0.70 eV, against a bar of 0.35 and 1.42 for predicting no change", "least_change_taken_as_resolved": "0.95 eV"}}}, "warnings": ["Nothing tests how far the two crystals would react in time, or whether this interface could be grown. Other faces, endings or oxygen contents can give very different values."], "substrate": {"formula": "MoSe2", "space_group": "P6_3/mmc", "lattice_lengths_A": [3.31, 3.31, 13.126], "face": "(0001)", "cells_in_the_ending": 1, "outer_planes_before_relaxing": "Se, Mo at 1.7 Å", "on_the_relaxed_bare_face": "each element's outermost atom lies at a depth of 0.0 Å for Se and 1.7 Å for Mo", "hse06_gap_eV": 1.4, "r2scan_rvv10_gap_without_spin_orbit_coupling_eV": 1.0, "spin_orbit_coupling_included": true, "bare_ionisation_energy_eV": 5.4, "bare_electron_affinity_eV": 4.0}, "film": {"formula": "BN", "space_group": "P6_3/mmc", "lattice_lengths_A": [2.502, 2.502, 6.471], "face": "(0001)", "cells_in_the_ending": 1, "outer_planes_before_relaxing": "BN, BN at 3.2 Å", "on_the_relaxed_bare_face": "each element's outermost atom lies at a depth of 0.0 Å for B and 0.0 Å for N", "note": "The lattice lengths are the unstrained crystal's, and the bare levels the strained film's.", "hse06_gap_eV": 5.52, "r2scan_rvv10_gap_without_spin_orbit_coupling_eV": 4.72, "spin_orbit_coupling_included": false, "bare_ionisation_energy_eV": 6.61, "bare_electron_affinity_eV": 1.1}, "fit": "7 cells of BN(0001) on 4 of MoSe₂(0001), with [1-540] along [11-20], in 38.0 Å² and 132 atoms; the film is strained by +0.0% and +0.0% in the plane and +0.4% along its normal", "values": {"valence_offset_eV": -1.44, "conduction_offset_eV": 2.68, "work_of_separation_J_per_m2": 0.35, "shortest_distance_across_A": 3.47, "interface_dipole_eV": -0.22, "alignment": "straddling (type I), with the lower conduction edge in MoSe₂ and the higher valence edge in MoSe₂"}, "standard_errors": {}, "definitions": {"valence_offset_eV": "The film's valence edge less the substrate's.", "conduction_offset_eV": "The film's conduction edge less the substrate's.", "work_of_separation_J_per_m2": "The energy to part the interface into two relaxed slabs, with the film still strained.", "shortest_distance_across_A": "The shortest distance between an atom of the substrate and one of the film.", "interface_dipole_eV": "How far joining raises the film's levels against the substrate's, from where a common vacuum level puts them."}, "search": ["the learned potential PET-MAD, with D3's dispersion, relaxed 32 placings, and has a work of separation of 0.38 J/m² for this one", "MoSe₂ ends, before relaxing and in one cell of its face, in Se, Mo at 1.7 Å", "BN ends, before relaxing and in one cell of its face, in BN, BN at 3.2 Å"], "other_endings": [], "bonding": "shortest distance across 3.47 Å (B–Se, the film's atom first); contacts within 1.17 times their covalent radii and 0.7 Å of both atoms' shortest: none", "structure": {"cell_A": [[6.62, 0.0, 0.0], [-3.31, 5.733, 0.0], [0.0, 0.0, 57.6]], "symbols": "Se Mo Se Se Mo Se Se Mo Se Se Mo Se Se Mo Se Se Mo Se Se Mo Se Se Mo Se Se Mo Se Se Mo Se Se Mo Se Se Mo Se Se Mo Se Se Mo Se Se Mo Se Se Mo Se B N B N B N B N B N B N B N B N B N B N B N B N B N B N B N B N B N B N B N B N B N B N B N B N B N B N B N B N B N B N B N B N B N B N B N B N B N B N B N B N B N B N", "substrate_atoms": 48, "positions_from_the_learned_potential_A": [[1.66, 0.96, 7.29], [0.0, 1.91, 8.94], [1.66, 0.95, 10.59], [0.0, 1.91, 13.88], [1.66, 0.96, 15.54], [0.0, 1.91, 17.2], [1.66, 0.96, 20.44], [0.0, 1.91, 22.1], [1.66, 0.96, 23.76], [-0.0, 1.9, 27.0], [1.65, 0.94, 28.66], [-0.0, 1.9, 30.3], [0.0, 3.82, 7.29], [-1.65, 4.78, 8.94], [0.0, 3.82, 10.59], [-1.66, 4.78, 13.88], [0.0, 3.82, 15.54], [-1.66, 4.78, 17.2], [0.0, 3.82, 20.44], [-1.66, 4.78, 22.1], [0.0, 3.82, 23.76], [-1.66, 4.77, 27.0], [-0.0, 3.81, 28.66], [-1.65, 4.77, 30.31], [4.97, 0.96, 7.29], [3.31, 1.91, 8.94], [4.97, 0.95, 10.59], [3.31, 1.91, 13.88], [4.96, 0.96, 15.54], [3.31, 1.91, 17.2], [4.96, 0.96, 20.44], [3.31, 1.91, 22.1], [4.96, 0.96, 23.76], [3.31, 1.9, 27.0], [4.96, 0.94, 28.66], [3.31, 1.9, 30.31], [3.31, 3.82, 7.29], [1.66, 4.78, 8.94], [3.31, 3.82, 10.59], [1.66, 4.78, 13.88], [3.31, 3.82, 15.54], [1.66, 4.78, 17.2], [3.31, 3.82, 20.44], [1.66, 4.78, 22.1], [3.31, 3.82, 23.76], [1.66, 4.77, 27.0], [3.31, 3.81, 28.66], [1.65, 4.76, 30.31], [0.38, 2.25, 50.31], [-0.09, 3.61, 50.31], [-0.1, 3.61, 46.96], [0.37, 2.24, 46.96], [0.37, 2.25, 43.61], [-0.1, 3.62, 43.61], [-0.1, 3.62, 40.36], [0.37, 2.25, 40.36], [0.37, 2.25, 37.01], [-0.1, 3.62, 37.01], [-0.1, 3.62, 33.7], [0.38, 2.26, 33.71], [-1.51, 3.89, 50.31], [-1.99, 5.25, 50.31], [-1.99, 5.25, 46.96], [-1.52, 3.88, 46.96], [-1.52, 3.89, 43.61], [-1.99, 5.25, 43.61], [-1.99, 5.25, 40.36], [-1.52, 3.89, 40.36], [-1.52, 3.89, 37.01], [-1.99, 5.26, 37.01], [-1.99, 5.26, 33.68], [-1.51, 3.89, 33.7], [4.63, 1.43, 50.31], [4.16, 2.8, 50.31], [4.15, 2.79, 46.96], [4.63, 1.43, 46.96], [4.63, 1.43, 43.61], [4.15, 2.8, 43.61], [4.15, 2.8, 40.36], [4.63, 1.43, 40.36], [4.63, 1.43, 37.01], [4.16, 2.8, 37.01], [4.16, 2.8, 33.69], [4.63, 1.44, 33.69], [3.22, 5.53, 50.31], [-0.57, 1.16, 50.31], [-0.57, 1.15, 46.96], [3.21, 5.52, 46.96], [3.21, 5.53, 43.61], [-0.57, 1.16, 43.61], [-0.57, 1.16, 40.36], [3.21, 5.53, 40.36], [3.21, 5.53, 37.01], [-0.57, 1.16, 37.01], [-0.57, 1.17, 33.69], [3.21, 5.53, 33.68], [2.74, 3.07, 50.31], [2.27, 4.43, 50.31], [2.26, 4.43, 46.96], [2.74, 3.06, 46.96], [2.74, 3.07, 43.61], [2.26, 4.44, 43.61], [2.26, 4.44, 40.36], [2.74, 3.07, 40.36], [2.74, 3.07, 37.0], [2.27, 4.44, 37.01], [2.27, 4.44, 33.69], [2.74, 3.08, 33.69], [2.27, 0.61, 50.31], [1.8, 1.98, 50.31], [1.79, 1.97, 46.96], [2.26, 0.61, 46.96], [2.26, 0.61, 43.61], [1.79, 1.98, 43.61], [1.79, 1.98, 40.36], [2.26, 0.61, 40.36], [2.27, 0.61, 37.01], [1.79, 1.98, 37.01], [1.8, 1.99, 33.69], [2.27, 0.62, 33.68], [0.85, 4.71, 50.31], [3.69, 0.34, 50.31], [3.68, 0.33, 46.96], [0.84, 4.7, 46.96], [0.84, 4.71, 43.61], [3.68, 0.34, 43.61], [3.68, 0.34, 40.36], [0.84, 4.71, 40.36], [0.85, 4.71, 37.01], [3.68, 0.34, 37.01], [3.69, 0.35, 33.69], [0.85, 4.71, 33.7]], "relaxed_positions_A": [[1.66, 0.96, 7.29], [0.0, 1.91, 8.94], [1.66, 0.95, 10.59], [0.0, 1.91, 13.88], [1.66, 0.96, 15.54], [0.0, 1.91, 17.2], [1.66, 0.96, 20.44], [0.0, 1.91, 22.1], [1.66, 0.96, 23.76], [-0.0, 1.9, 26.98], [1.65, 0.95, 28.64], [-0.0, 1.9, 30.29], [0.0, 3.82, 7.29], [-1.65, 4.78, 8.94], [0.0, 3.82, 10.59], [-1.66, 4.78, 13.88], [0.0, 3.82, 15.54], [-1.66, 4.78, 17.2], [0.0, 3.82, 20.44], [-1.66, 4.78, 22.1], [0.0, 3.82, 23.76], [-1.65, 4.77, 26.98], [0.0, 3.81, 28.64], [-1.65, 4.77, 30.29], [4.97, 0.96, 7.29], [3.31, 1.91, 8.94], [4.97, 0.95, 10.59], [3.31, 1.91, 13.88], [4.96, 0.96, 15.54], [3.31, 1.91, 17.2], [4.96, 0.96, 20.44], [3.31, 1.91, 22.1], [4.96, 0.96, 23.76], [3.31, 1.9, 26.98], [4.96, 0.95, 28.64], [3.31, 1.9, 30.29], [3.31, 3.82, 7.29], [1.66, 4.78, 8.94], [3.31, 3.82, 10.59], [1.66, 4.78, 13.88], [3.31, 3.82, 15.54], [1.66, 4.78, 17.2], [3.31, 3.82, 20.44], [1.66, 4.78, 22.1], [3.31, 3.82, 23.76], [1.66, 4.77, 26.98], [3.31, 3.81, 28.64], [1.66, 4.77, 30.29], [0.38, 2.24, 50.18], [-0.1, 3.61, 50.18], [-0.1, 3.6, 46.83], [0.37, 2.24, 46.83], [0.37, 2.25, 43.48], [-0.1, 3.61, 43.48], [-0.1, 3.61, 40.23], [0.37, 2.25, 40.23], [0.38, 2.25, 37.0], [-0.1, 3.62, 37.0], [-0.1, 3.62, 33.74], [0.38, 2.26, 33.74], [-1.52, 3.88, 50.18], [-1.99, 5.25, 50.18], [-2.0, 5.24, 46.83], [-1.52, 3.88, 46.83], [-1.52, 3.88, 43.48], [-2.0, 5.25, 43.48], [-2.0, 5.25, 40.23], [-1.52, 3.88, 40.23], [-1.52, 3.89, 37.0], [-1.99, 5.26, 37.0], [-1.99, 5.26, 33.71], [-1.51, 3.89, 33.73], [4.63, 1.43, 50.18], [4.16, 2.79, 50.18], [4.15, 2.79, 46.83], [4.62, 1.42, 46.83], [4.62, 1.43, 43.48], [4.15, 2.79, 43.48], [4.15, 2.79, 40.23], [4.62, 1.43, 40.23], [4.63, 1.43, 37.0], [4.16, 2.8, 37.0], [4.16, 2.8, 33.71], [4.63, 1.44, 33.71], [3.21, 5.52, 50.18], [-0.57, 1.15, 50.18], [-0.58, 1.15, 46.83], [3.21, 5.52, 46.83], [3.21, 5.52, 43.48], [-0.58, 1.15, 43.48], [-0.58, 1.15, 40.23], [3.21, 5.52, 40.23], [3.21, 5.53, 37.0], [-0.57, 1.16, 37.0], [-0.57, 1.16, 33.72], [3.21, 5.53, 33.71], [2.74, 3.06, 50.18], [2.27, 4.43, 50.18], [2.26, 4.42, 46.83], [2.73, 3.06, 46.83], [2.73, 3.07, 43.48], [2.26, 4.43, 43.48], [2.26, 4.43, 40.23], [2.73, 3.07, 40.23], [2.74, 3.07, 37.0], [2.27, 4.44, 37.0], [2.27, 4.44, 33.72], [2.74, 3.08, 33.71], [2.27, 0.61, 50.18], [1.79, 1.97, 50.18], [1.79, 1.97, 46.83], [2.26, 0.6, 46.83], [2.26, 0.61, 43.48], [1.79, 1.97, 43.48], [1.79, 1.97, 40.23], [2.26, 0.61, 40.23], [2.27, 0.62, 37.0], [1.79, 1.98, 37.0], [1.8, 1.98, 33.72], [2.27, 0.62, 33.71], [0.85, 4.7, 50.18], [3.69, 0.33, 50.18], [3.68, 0.33, 46.83], [0.84, 4.7, 46.83], [0.84, 4.7, 43.48], [3.68, 0.34, 43.48], [3.68, 0.34, 40.23], [0.84, 4.7, 40.23], [0.85, 4.71, 37.0], [3.69, 0.34, 37.0], [3.69, 0.34, 33.71], [0.85, 4.71, 33.73]], "largest_force_eV_per_A": 0.022}, "run_times": ["structure search with the learned potential PET-MAD and D3 (132 atoms): 360 s on 16 vCPUs (AMD EPYC).", "r²SCAN+rVV10 potentials and edges of a bulk crystal in our DFT code, 2 runs (4 to 6 atoms): 3 to 5 s each on 16 vCPUs (AMD EPYC).", "HSE06 band edges of a bulk crystal in our DFT code, 2 runs (4 to 6 atoms): 4 to 9 s each on 16 vCPUs (AMD EPYC).", "r²SCAN+rVV10 relaxation of a slab in our DFT code, 3 runs (48 to 132 atoms): 48 to 311 s each on 16 vCPUs (AMD EPYC, Intel Xeon).", "r²SCAN+rVV10 single point of a slab in our DFT code, 3 runs (48 to 132 atoms): 21 to 156 s each on 16 vCPUs (AMD EPYC, Intel Xeon)."]}